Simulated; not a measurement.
{"material": "P6₃mc AlN(10-10) on R-3m MgCN₂(01-12)", "family": "junctions of semiconductors and insulators", "design": {"substrate": "MgCN2", "film": "AlN", "fit": 1}, "method": "One abrupt interface between two stoichiometric slabs in vacuum, at 0 K, with the film strained to the substrate. Indices are on the axes of each space group's standard setting. Each crystal was relaxed beforehand in r²SCAN+rVV10 in VASP. The learned potential PET-MAD ranked its faces and endings, and with D3 chose the arrangement, and but for magnetic metals and some other magnets set the film's thinning and inner displacements and each slab's far face, which DFT holds as they are. r²SCAN+rVV10 in our DFT code (PAW, 480 eV, dipole correction) relaxed up to 6 Å on each side of the interface, and the same atoms of each slab alone, for up to three pairs of endings. The values are those of the pair with the highest work of separation less the cost of its two cuts, which is the potential's less what the bare slabs gain in DFT. Band edges are those of the unstrained bulk crystals in HSE06, plus any spin–orbit shift from r²SCAN in VASP, lined up by the atoms' potentials in each slab's middle, and followed to the interface along any field there.", "check_against_measurements": {"summary": "The valence offsets were compared with published measurements on 103 pairs, whatever face was measured, and the conduction offsets on 40, many of them derived from measured gaps. They were 0.91 and 0.93 eV off (root mean square). Half of the valence offsets were within 0.38 eV, but 19 missed by over 1 eV, and the worst by 3.9 eV. Sorted afterwards, those with a face that is said to be made neutral by a partly filled plane, or with a warning of a field, did no better than predicting no change, and those with a gap of over 6 eV were about 1.2 eV off. The work and the dipole are unchecked. About a fifth of the library was added after this comparison: most of its magnets, ordered alloys and semimetals, every crystal of over 24 atoms, and those with Pr, Nd or a noble gas.", "properties": {"valence offset": {"bar": "missed, with a mean error in a change of 0.92 eV, against a bar of 0.35 and 1.76 for predicting no change", "least_change_taken_as_resolved": "0.95 eV"}, "conduction offset": {"bar": "missed, with a mean error in a change of 0.70 eV, against a bar of 0.35 and 1.42 for predicting no change", "least_change_taken_as_resolved": "0.95 eV"}}}, "known_limit": "Our DFT code often warns that a k-mesh, which is shifted off Γ, lacks the crystal's symmetry. For 107 bulk crystals with that warning, the HSE06 gaps were within 0.1 eV of VASP's. Its effect on the slabs is untested.", "warnings": ["Nothing tests how far the two crystals would react in time, or whether this interface could be grown. Other faces, endings or oxygen contents can give very different values."], "substrate": {"formula": "MgCN2", "space_group": "R-3m", "lattice_lengths_A": [3.243, 3.243, 14.116], "face": "(01-12)", "cells_in_the_ending": 1, "outer_planes_before_relaxing": "N, MgC at 0.5 Å, N at 0.9 Å, N at 2.6 Å", "on_the_relaxed_bare_face": "each element's outermost atom lies at a depth of 0.0 Å for N, 0.3 Å for C and 0.5 Å for Mg", "hse06_gap_eV": 5.03, "r2scan_rvv10_gap_without_spin_orbit_coupling_eV": 4.21, "spin_orbit_coupling_included": false, "bare_ionisation_energy_eV": 6.16, "bare_electron_affinity_eV": 1.13}, "film": {"formula": "AlN", "space_group": "P6_3mc", "lattice_lengths_A": [3.102, 3.102, 4.972], "face": "(10-10)", "cells_in_the_ending": 1, "outer_planes_before_relaxing": "AlN, AlN at 0.9 Å, AlN at 2.7 Å", "on_the_relaxed_bare_face": "each element's outermost atom lies at a depth of 0.0 Å for N and 0.2 Å for Al", "note": "The lattice lengths are the unstrained crystal's, and the bare levels the strained film's.", "hse06_gap_eV": 5.64, "r2scan_rvv10_gap_without_spin_orbit_coupling_eV": 4.88, "spin_orbit_coupling_included": false, "bare_ionisation_energy_eV": 6.93, "bare_electron_affinity_eV": 1.28}, "fit": "1 cell of AlN(10-10) on 1 of MgCN₂(01-12), with [1-210] along [2-1-10], in 16.4 Å² and 56 atoms; the film is strained by +4.6% and +1.9% in the plane and −1.8% along its normal", "values": {"valence_offset_eV": -0.18, "conduction_offset_eV": 0.44, "work_of_separation_J_per_m2": 1.85, "shortest_distance_across_A": 1.94, "interface_dipole_eV": 0.59, "alignment": "straddling (type I), with the lower conduction edge in MgCN₂ and the higher valence edge in MgCN₂"}, "standard_errors": {}, "definitions": {"valence_offset_eV": "The film's valence edge less the substrate's.", "conduction_offset_eV": "The film's conduction edge less the substrate's.", "work_of_separation_J_per_m2": "The energy to part the interface into two relaxed slabs, with the film still strained.", "shortest_distance_across_A": "The shortest distance between an atom of the substrate and one of the film.", "interface_dipole_eV": "How far joining raises the film's levels against the substrate's, from where a common vacuum level puts them."}, "search": ["the learned potential PET-MAD, with D3's dispersion, relaxed 32 placings, and has a work of separation of 1.83 J/m² for this one", "MgCN₂ ends, before relaxing and in one cell of its face, in N, MgC at 0.5 Å, N at 0.9 Å, N at 2.6 Å", "AlN ends, before relaxing and in one cell of its face, in AlN, AlN at 0.9 Å, AlN at 2.7 Å"], "other_endings": [], "bonding": "shortest distance across 1.94 Å (Al–N, the film's atom first); contacts within 1.17 times their covalent radii and 0.7 Å of both atoms' shortest: Al–N 6.1 per nm² at 1.94 Å, N–Mg 6.1 per nm² at 2.17 Å", "structure": {"cell_A": [[3.243, 0.0, 0.0], [0.0, 5.064, 0.0], [0.0, 0.0, 48.0]], "symbols": "N Mg C N N Mg C N N Mg C N N Mg C N N Mg C N N Mg C N N Mg C N Al N Al N Al N Al N Al N Al N Al N Al N Al N Al N Al N Al N Al N Al N", "substrate_atoms": 28, "positions_from_the_learned_potential_A": [[1.62, 2.48, 6.58], [3.24, 3.78, 7.02], [1.62, 1.31, 6.91], [1.62, 0.13, 7.28], [3.24, 3.56, 9.15], [1.62, 4.95, 9.52], [3.24, 2.41, 9.57], [3.24, 1.26, 9.98], [1.62, 4.58, 11.7], [0.0, 0.91, 12.15], [1.62, 3.44, 12.15], [1.62, 2.3, 12.6], [3.24, 0.56, 14.31], [1.62, 1.95, 14.76], [3.24, 4.48, 14.76], [0.0, 3.34, 15.21], [1.62, 1.59, 16.92], [0.0, 2.99, 17.37], [1.62, 0.46, 17.37], [1.62, 4.38, 17.82], [3.24, 2.62, 19.55], [1.62, 4.04, 19.95], [0.01, 1.49, 20.01], [0.03, 0.36, 20.48], [1.56, 3.67, 22.1], [3.22, 4.88, 22.69], [1.97, 2.64, 22.61], [2.42, 1.64, 23.13], [1.23, 3.88, 41.27], [1.23, 2.11, 41.42], [2.85, 1.51, 40.74], [2.85, 4.64, 40.72], [2.85, 3.98, 38.86], [2.85, 2.07, 38.87], [1.23, 1.48, 38.05], [1.23, 4.61, 38.07], [1.23, 3.99, 36.27], [1.23, 2.07, 36.25], [2.85, 1.46, 35.41], [2.85, 4.6, 35.43], [2.85, 3.99, 33.63], [2.85, 2.07, 33.61], [1.23, 1.46, 32.77], [1.23, 4.6, 32.79], [1.23, 3.99, 31.0], [1.23, 2.07, 30.98], [2.85, 1.46, 30.14], [2.85, 4.6, 30.15], [2.86, 4.0, 28.35], [2.84, 2.07, 28.35], [1.21, 1.46, 27.53], [1.24, 4.6, 27.52], [1.26, 4.01, 25.68], [1.19, 2.08, 25.74], [2.8, 1.4, 25.01], [2.9, 4.61, 24.88]], "relaxed_positions_A": [[1.62, 2.48, 6.58], [3.24, 3.78, 7.02], [1.62, 1.31, 6.91], [1.62, 0.13, 7.28], [3.24, 3.56, 9.15], [1.62, 4.95, 9.52], [3.24, 2.41, 9.57], [3.24, 1.26, 9.98], [1.62, 4.58, 11.7], [0.0, 0.91, 12.15], [1.62, 3.44, 12.15], [1.62, 2.3, 12.6], [3.24, 0.56, 14.31], [1.62, 1.95, 14.76], [3.24, 4.48, 14.76], [0.0, 3.34, 15.21], [1.62, 1.59, 16.92], [0.0, 2.99, 17.37], [1.62, 0.46, 17.37], [1.62, 4.38, 17.82], [3.23, 2.62, 19.54], [1.61, 4.04, 19.97], [0.0, 1.48, 20.0], [0.01, 0.35, 20.47], [1.54, 3.66, 22.11], [3.19, 4.85, 22.73], [1.98, 2.64, 22.6], [2.48, 1.67, 23.12], [1.24, 3.9, 41.27], [1.24, 2.13, 41.42], [2.86, 1.53, 40.75], [2.86, 4.66, 40.73], [2.86, 4.0, 38.86], [2.86, 2.09, 38.87], [1.24, 1.5, 38.06], [1.24, 4.63, 38.08], [1.24, 4.01, 36.27], [1.24, 2.09, 36.25], [2.86, 1.48, 35.41], [2.86, 4.62, 35.43], [2.86, 4.01, 33.63], [2.86, 2.09, 33.62], [1.24, 1.48, 32.77], [1.24, 4.62, 32.79], [1.24, 4.01, 31.0], [1.24, 2.09, 30.98], [2.86, 1.48, 30.14], [2.86, 4.62, 30.16], [2.87, 4.02, 28.35], [2.85, 2.09, 28.34], [1.23, 1.48, 27.53], [1.25, 4.62, 27.51], [1.27, 4.03, 25.68], [1.2, 2.1, 25.73], [2.82, 1.42, 25.01], [2.91, 4.63, 24.87]], "largest_force_eV_per_A": 0.074}, "run_times": ["structure search with the learned potential PET-MAD and D3 (56 atoms): 147 s on 16 vCPUs (AMD EPYC).", "r²SCAN+rVV10 potentials and edges of a bulk crystal in our DFT code, 2 runs (4 atoms): 4 s each on 16 vCPUs (AMD EPYC).", "HSE06 band edges of a bulk crystal in our DFT code, 2 runs (4 atoms): 6 to 8 s each on 16 vCPUs (AMD EPYC, Intel Xeon).", "r²SCAN+rVV10 relaxation of a slab in our DFT code, 3 runs (28 to 56 atoms): 16 to 129 s each on 16 vCPUs (AMD EPYC, Intel Xeon).", "r²SCAN+rVV10 single point of a slab in our DFT code, 3 runs (28 to 56 atoms): 15 to 27 s each on 16 vCPUs (AMD EPYC, Intel Xeon)."]}